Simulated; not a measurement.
{"series": "Thermal ALD on CsCl-type RuSi(110) from Ru(EtCp)2", "what_changes": "the co-reactant", "about": "These values are gathered from the members' own records, and the series may have further members that aren't given here. A pair of members is compared in the methods that have both. The methods disagree on it if two put it in opposite orders, each by more than any stated margin, and it's otherwise too close to tell if one is within that margin. Signs are counted likewise. A percentage is null where the mean size is within the margin. Agreement between methods doesn't show that they're right.", "quantities": [{"quantity": "the lowest temperature at which the film grows, limited or not, in K"}, {"quantity": "the width of the film's window of self-limited growth up to 400 °C, in K (25 for each temperature in it)", "methods_and_checks": ["Our own mean-field simulations of thermal ALD on one face of the film, every 25 °C from 50 to 650 °C, with rate constants from plane-wave DFT: rev-vdW-DF2's structures and vibrations, and each functional's single points. Doses are 10 Pa of the precursor for 2 s and 100 Pa of each co-reactant for 10 s. optB88-vdW is close kin to rev-vdW-DF2, and RPBE has no dispersion, which can give a molecule a false barrier to landing. The model has only the film's own surface and buries free carbon only where a quantity says so, so it can miss the decomposition that ends a real window. It assumes that by-products never return, so that an uphill cycle can run, that a dose of Si or B limits itself, and that just one layer of a compound film can react in a cycle, and mixes freely. It also assumes that H and a co-reactant's own species don't crowd the precursor's, though in DFT's layers they do. Many windows rest on that, so a note gives rev-vdW-DF2's value with shared crowding where it differs. Each cycle has its own list of steps, whose choice can change a carbon-bearing precursor's growth hundreds of times, and decide whether there is any. A full layer can jam, since a step's products need their whole size in it, which can give a false lack of growth. Growth can be very sensitive to those sizes: making one residue 7% smaller cut one cycle's a hundredfold, and giving fragments that differ only in H their own sizes, in place of one, moved some onsets by over 200 K, in several functionals alike. Growth counts as the film's where it's near its composition, the precursor doesn't go on depositing with its residues, and no one foreign solid stays favoured, with over one atom a nm² of its foreign elements on the face, through all the doses (in unlimited growth, the precursor's) of the last cycle, or of most of the last ones where they swing. One usually is after some dose, so a real film may be impure. Growth doesn't count as self-limited where a longer dose of the precursor, or of a co-reactant with Al or Zn, was found to raise the deposit steeply, to several layers. All four functionals put every checked deposition from a halide, a carbonyl or RuO4 too far uphill, by about half of its enthalpy's mean size, so a lack of growth, or etching, may be false even where they agree. This model missed our pass mark against published processes (70% of each outcome right, and temperatures within 50 K, better than guessing their median and 75% in order). So did an earlier version, whose cases guided its changes. It ran at its own doses, on flat faces, and is fitted to no case, but wasn't built blind to any. Growth counted, self-limited or not, at any temperature that the paper tried, unless one foreign solid stayed favoured. The figures are rev-vdW-DF2's. Its new cases are too few for a pass. Of 6 processes that grew the metal, it grew it in 3, but all of those are just old cases with one more dose. In 6 that grew an oxide or a nitride, it grew no metal, but nothing else either. For 7 precursors, its temperatures of decomposition were a mean 219 K from the published ones (42% of the absolute temperature; +162 K with its sign), or 120 K (23%; +40 K) if their carbon can become graphite, against 85 K for guessing their median. Many of the published ones are only upper bounds, and one is disputed. On the old cases, which are no test of the changes, it grew the metal in 19 of the 24 that did (RPBE in 4, and rev-vdW-DF2 in 2 if every adsorbate crowds every other), and wrongly in 3 of the 11 that didn't. It was off by 78 K (16%; +58 K) in 18 lowest reported temperatures of growth, against 47 K for guessing, and by 267 K (50%; +255 K) in 8 of decomposition, or 126 K (24%; +37 K) with graphite, against 86 K. Temperatures outside 50 to 650 °C count as those ends, and without graphite 9 of the 15 precursors didn't decompose below 650 °C. Most of the processes that grew the metal burn the ligands of Ru, Rh or Ir, and none confirms the model's growth from a chloride, or of a silicide or an aluminide. The model also missed our pass mark on published processes for Co, Cu, Ni, Pt, W and four nitrides, with no silicide or aluminide among them. They were listed beforehand, but the model was then changed after runs on closely related cycles, and a few weren't calculated. In rev-vdW-DF2 it grew the metal in 13 of 15 that did (7 if every adsorbate crowds every other, and 4 in RPBE), though two of those were only a Cu precursor's own decomposition. The count stayed at 13 until more of nitrogen's steps were added, which made it 14, but that came after these results had been seen, so the gain is no test. It grew the metal in just 2 of 12 more that had been set aside as poorer tests. It grew a conducting nitride in 2 of 10 that did, and only from 450 °C. Of 28 that gave an oxide, another nitride or nothing, it wrongly grew the conductor in 11 (4 with that crowding), and nothing in 14. With O₂ or O₃ as the only co-reactant, all 12 processes of Co, Cu, Ni and W really gave oxides, but it gave the metal in 7. It was off by a mean 122 K (23% of the absolute temperature; +89 K with its sign) in 11 lowest reported temperatures of growth, most of all on the nitrides, against 79 K for guessing their median. In 11 temperatures of decomposition, many only bounds and none on Cu or Ni, it was off by 264 K (51%; +264 K), or 135 K (26%; +84 K) with graphite, against 66 K. Those figures count as 650 °C the 2 that didn't grow below that, and the 7 that didn't decompose (1 with graphite)."], "members": [{"member": "Si2H6", "note": "Any metal from the precursor by itself grows at this compound face's rates, though it would soon cover the face, so such growth may be false. The precursor's carbon has no sink in the model's main runs, so any that stays shuts the face, and limits the growth by assumption. A lack of deposition by the precursor alone, or a window's upper end, is therefore no sign that it's stable. In the other limit, if its carbon can also become graphite with no barrier, which may be too easy, the precursor alone first goes on depositing at 400 °C in rev-vdW-DF2. Only bare C atoms and chains become graphite, so any other fragments can jam the face, and delay that by over 100 K.", "rev-vdW-DF2": 0.0, "r²SCAN+rVV10": 0.0, "optB88-vdW": 0.0, "RPBE": 0.0}, {"member": "Si3H8", "note": "Any metal from the precursor by itself grows at this compound face's rates, though it would soon cover the face, so such growth may be false. The precursor's carbon has no sink in the model's main runs, so any that stays shuts the face, and limits the growth by assumption. A lack of deposition by the precursor alone, or a window's upper end, is therefore no sign that it's stable. In the other limit, if its carbon can also become graphite with no barrier, which may be too easy, the precursor alone first goes on depositing at 400 °C in rev-vdW-DF2. Only bare C atoms and chains become graphite, so any other fragments can jam the face, and delay that by over 100 K.", "rev-vdW-DF2": 0.0, "r²SCAN+rVV10": 0.0, "optB88-vdW": 0.0, "RPBE": 0.0}, {"member": "SiCl4 and then H2", "note": "At 475 °C in rev-vdW-DF2; 475 °C in r²SCAN+rVV10 the deposit's ratio of Si to Ru is over an eighth off 1, so some or all of it is another silicide or the metal, though it counts as RuSi. Any metal from the precursor by itself grows at this compound face's rates, though it would soon cover the face, so such growth may be false. The precursor's carbon has no sink in the model's main runs, so any that stays shuts the face, and limits the growth by assumption. A lack of deposition by the precursor alone, or a window's upper end, is therefore no sign that it's stable. In the other limit, if its carbon can also become graphite with no barrier, which may be too easy, the precursor alone first goes on depositing at 400 °C in rev-vdW-DF2. Only bare C atoms and chains become graphite, so any other fragments can jam the face, and delay that by over 100 K. ", "rev-vdW-DF2": 0.0, "r²SCAN+rVV10": 0.0, "optB88-vdW": 0.0, "RPBE": 0.0}, {"member": "SiH2Cl2", "note": "Any metal from the precursor by itself grows at this compound face's rates, though it would soon cover the face, so such growth may be false. The precursor's carbon has no sink in the model's main runs, so any that stays shuts the face, and limits the growth by assumption. A lack of deposition by the precursor alone, or a window's upper end, is therefore no sign that it's stable. In the other limit, if its carbon can also become graphite with no barrier, which may be too easy, the precursor alone first goes on depositing at 400 °C in rev-vdW-DF2. Only bare C atoms and chains become graphite, so any other fragments can jam the face, and delay that by over 100 K. ", "rev-vdW-DF2": 0.0, "r²SCAN+rVV10": 0.0, "optB88-vdW": 0.0, "RPBE": 0.0}, {"member": "SiH2I2", "note": "Any metal from the precursor by itself grows at this compound face's rates, though it would soon cover the face, so such growth may be false. The precursor's carbon has no sink in the model's main runs, so any that stays shuts the face, and limits the growth by assumption. A lack of deposition by the precursor alone, or a window's upper end, is therefore no sign that it's stable. In the other limit, if its carbon can also become graphite with no barrier, which may be too easy, the precursor alone first goes on depositing at 400 °C in rev-vdW-DF2. Only bare C atoms and chains become graphite, so any other fragments can jam the face, and delay that by over 100 K. ", "rev-vdW-DF2": 0.0, "r²SCAN+rVV10": 0.0, "optB88-vdW": 0.0, "RPBE": 0.0}, {"member": "SiH3CH3", "note": "Any metal from the precursor by itself grows at this compound face's rates, though it would soon cover the face, so such growth may be false. The precursor's carbon has no sink in the model's main runs, so any that stays shuts the face, and limits the growth by assumption. A lack of deposition by the precursor alone, or a window's upper end, is therefore no sign that it's stable. In the other limit, if its carbon can also become graphite with no barrier, which may be too easy, the precursor alone first goes on depositing at 400 °C in rev-vdW-DF2. Only bare C atoms and chains become graphite, so any other fragments can jam the face, and delay that by over 100 K.", "rev-vdW-DF2": 0.0, "r²SCAN+rVV10": 0.0, "optB88-vdW": 0.0, "RPBE": 0.0}, {"member": "SiH3Cl", "note": "Any metal from the precursor by itself grows at this compound face's rates, though it would soon cover the face, so such growth may be false. The precursor's carbon has no sink in the model's main runs, so any that stays shuts the face, and limits the growth by assumption. A lack of deposition by the precursor alone, or a window's upper end, is therefore no sign that it's stable. In the other limit, if its carbon can also become graphite with no barrier, which may be too easy, the precursor alone first goes on depositing at 400 °C in rev-vdW-DF2. Only bare C atoms and chains become graphite, so any other fragments can jam the face, and delay that by over 100 K. Near or below the simulated amounts of SiCl*, DFT's layers rebuild the face or react, so their saturation is unsure, and a real face may go on reacting.", "rev-vdW-DF2": 0.0, "r²SCAN+rVV10": 0.0, "optB88-vdW": 0.0, "RPBE": 0.0}, {"member": "SiH3N(CH3)2", "note": "Any metal from the precursor by itself grows at this compound face's rates, though it would soon cover the face, so such growth may be false. The precursor's carbon has no sink in the model's main runs, so any that stays shuts the face, and limits the growth by assumption. A lack of deposition by the precursor alone, or a window's upper end, is therefore no sign that it's stable. In the other limit, if its carbon can also become graphite with no barrier, which may be too easy, the precursor alone first goes on depositing at 400 °C in rev-vdW-DF2. Only bare C atoms and chains become graphite, so any other fragments can jam the face, and delay that by over 100 K.", "rev-vdW-DF2": 0.0, "r²SCAN+rVV10": 0.0, "optB88-vdW": 0.0, "RPBE": 0.0}, {"member": "SiH4", "note": "Any metal from the precursor by itself grows at this compound face's rates, though it would soon cover the face, so such growth may be false. The precursor's carbon has no sink in the model's main runs, so any that stays shuts the face, and limits the growth by assumption. A lack of deposition by the precursor alone, or a window's upper end, is therefore no sign that it's stable. In the other limit, if its carbon can also become graphite with no barrier, which may be too easy, the precursor alone first goes on depositing at 400 °C in rev-vdW-DF2. Only bare C atoms and chains become graphite, so any other fragments can jam the face, and delay that by over 100 K.", "rev-vdW-DF2": 0.0, "r²SCAN+rVV10": 0.0, "optB88-vdW": 0.0, "RPBE": 0.0}, {"member": "SiH4 and then H2", "note": "Any metal from the precursor by itself grows at this compound face's rates, though it would soon cover the face, so such growth may be false. The precursor's carbon has no sink in the model's main runs, so any that stays shuts the face, and limits the growth by assumption. A lack of deposition by the precursor alone, or a window's upper end, is therefore no sign that it's stable. In the other limit, if its carbon can also become graphite with no barrier, which may be too easy, the precursor alone first goes on depositing at 400 °C in rev-vdW-DF2. Only bare C atoms and chains become graphite, so any other fragments can jam the face, and delay that by over 100 K.", "rev-vdW-DF2": 0.0, "r²SCAN+rVV10": 0.0, "optB88-vdW": 0.0, "RPBE": 0.0}, {"member": "SiHCl3 and then H2", "note": "At 550 to 650 °C in rev-vdW-DF2; 450 to 500 °C in r²SCAN+rVV10 the deposit's ratio of Si to Ru is over an eighth off 1, so some or all of it is another silicide or the metal, though it counts as RuSi. Any metal from the precursor by itself grows at this compound face's rates, though it would soon cover the face, so such growth may be false. The precursor's carbon has no sink in the model's main runs, so any that stays shuts the face, and limits the growth by assumption. A lack of deposition by the precursor alone, or a window's upper end, is therefore no sign that it's stable. In the other limit, if its carbon can also become graphite with no barrier, which may be too easy, the precursor alone first goes on depositing at 400 °C in rev-vdW-DF2. Only bare C atoms and chains become graphite, so any other fragments can jam the face, and delay that by over 100 K. In rev-vdW-DF2 at 250 to 375 °C a dose converts or removes nearly all of the main solid in the one layer within reach, so with a deeper reach it might go on.", "rev-vdW-DF2": 0.0, "r²SCAN+rVV10": 0.0, "optB88-vdW": 0.0, "RPBE": 0.0}]}]}